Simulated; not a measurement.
{"formula": "MoPt6Cu", "space_group": "P4/mmm", "property": "orbital make-up of the electronic states", "method": {"name": "r²SCAN, with Löwdin's projections of the states", "program": "our DFT code", "known_error": "In our tests on 61 crystals, our DFT code and VASP agreed within 0.05 eV on a centre and 1 point on a share nine times in ten, but another choice of orbitals often changes a share by 10 to 60% of itself, and typically moves a centre by 0.1 eV, or by 0.3 for an early metal's d and 0.7 for a metal's p."}, "notes": ["Our DFT code projects the states on free atoms' orbitals, made orthogonal by Löwdin's method, and our own script averages over energy, so counts and shares are approximate.", "A shell's centre is the mean energy of the middle 80% of its filled states, over all its element's atoms, and its marks are the means around their 10% and 90% points. Its count includes its share of the bonds, so a formally empty shell has one too.", "Energies are from the Fermi level, and states are counted down to −12 eV, or −17 for Mo 4d. A shell may have gaps between its marks, so its centre is a mean and needn't be a level. Weight in a distant band can pull a mark far out, and the centre too.", "Densities of states are of both spins, and are converged to about 5%, except beside narrow peaks and in dips. Those at the Fermi level are averaged over about 0.1 eV, so beside a steep edge they take in its tail.", "The rest of the states lies in shells that aren't named, such as most elements' outer s, or in no orbital, as between the atoms. Most metals' empty p shells aren't projected on, so their neighbours' counts and shares take in part of that weight.", "These states are calculated without spin–orbit coupling, which would split Pt 5d."], "caution": "The crystal's structure or ground state is in some doubt; see the notes after the results.", "structure": {"cell": {"a": 5.532, "c": 3.872}, "sites": [["Mo", "1a", 0, 0, 0], ["Pt", "2f", 0, 0.5, 0], ["Pt", "4k", 0.2468, 0.2468, 0.5], ["Cu", "1c", 0.5, 0.5, 0]], "relaxed_in": "r²SCAN", "starting_structure": "a guess, made by putting other elements into another crystal's structure, and relaxing or resizing it with learned potentials"}, "values": {"filled_shells": {"Mo 4d": {"electrons_per_atom": 5.1, "centre_eV": -3.75, "lower_mark_eV": -6.7, "upper_mark_eV": -0.8}, "Pt 5d": {"electrons_per_atom": 8.9, "centre_eV": -3.8, "lower_mark_eV": -6.4, "upper_mark_eV": -1.1}, "Cu 3d": {"electrons_per_atom": 9.8, "centre_eV": -2.13, "lower_mark_eV": -3.9, "upper_mark_eV": -1.0}}, "states_at_the_fermi_level_per_eV_per_atom": 0.63, "mean_states_per_eV_per_atom_in_ranges_from_the_fermi_level": {"−1.5 to 0 eV": 1.03, "−0.3 to 0 eV": 0.78, "0 to 0.3 eV": 0.52, "0 to 1.5 eV": 0.76}, "shares_at_the_fermi_level_percent": {"Pt 5d": 77, "Mo 4d": 13, "Cu 3d": 3, "the rest": 7}, "states_at_the_fermi_level_per_eV_per_atom_of_its_element": {"Mo 4d": 0.68, "Pt 5d": 0.65, "Cu 3d": 0.14}}, "ground_state": {"method": "r²SCAN", "program": "our DFT code", "energy_above_hull_meV_per_atom": 0, "magnetic_order": "none"}, "notes_on_the_results": {"notes": ["Within 1.5 eV of the Fermi level the density of states, per eV and atom and averaged over about 0.1 eV, is highest (1.62) at the lower end of that range. Within 1.5 eV of the Fermi level it is lowest (0.40) at the upper end of that range.", "The remaining notes are on the crystal's structure and ground state.", "Learned potentials relaxed some other structures of this formula and put them higher, and DFT didn't calculate them, so one may still be lower."]}, "run_times": {"this_property": ["Our DFT code, r²SCAN single point with density of states (8 atoms, 441 k-points, 2,448-point k-mesh for the density of states): 15 s on 16 vCPUs (AMD EPYC)."]}}